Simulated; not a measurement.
{"formula": "Mn3Rh4Sb", "space_group": "I4/mmm", "property": "magnetic ground state among collinear orders", "method": {"name": "r²SCAN", "program": "dft", "known_error": "On metals of V to Ni other than oxides and halides in our tests, it told rightly whether a magnet has a net moment or is an antiferromagnet in 82 of 96, made strong magnets' net moments 14% too large on average, and gave moments to 13 of 22 that have no magnetic order. Its competing phases and elements may have used any of our builds. Put on one zero, their energies agreed within 0.13 meV per atom in nine of ten, but about one magnetic run in fifty ended in another state."}, "notes": ["The moments are spins alone, and a site's is that within a sphere whose radius is about 0.4 of its atom's shortest bond.", "A label such as Mn1 counts that element's sites, in the structure's order.", "The values with spin–orbit coupling rest on a further run, with no atom moved and the spins started along c. All the others leave it out.", "The polarisation is averaged over about 0.1 eV.", "Moments that are too large can reverse the polarisation's sign, as they do in iron.", "In our tests r²SCAN made most magnetic metals' net moments too large, a few by over half. A weak moment can be several times too large, and even a large one may not be real.", "r²SCAN's large moments on Mn made several metals' volumes over 5% too large in our tests."], "caution": "Some of these results are doubtful; see the notes after them.", "values": {"magnetic_order": "ferromagnetic", "kind_of_order_is_decided_in_this_method": true, "net_moment_μB_per_formula_unit": 14.08, "magnetisation_T": 1.4, "site_moments_μB": {"Mn1": 3.97, "Mn2": 3.97, "Rh": 0.54}, "spin_polarisation_at_fermi_level_percent": 71, "with_spin_orbit": {"sizes_of_spin_moments_μB": {"Mn": 3.97, "Rh": 0.54}, "net_spin_moment_μB_per_formula_unit": 14.09}, "without_it_on_the_same_k_points": {"sizes_of_spin_moments_μB": {"Mn": 3.97, "Rh": 0.55}, "net_spin_moment_μB_per_formula_unit": 14.11}, "list_of_orders": [{"order": "parallel spins", "energy_meV_per_magnetic_atom": 0}, {"order": "spins opposed in half of the Mn1–Mn2 pairs at 3.05 Å and none of the Mn2–Mn2 pairs at 3.09 Å", "energy_meV_per_magnetic_atom": 60}, {"order": "spins opposed in all of the Mn1–Mn2 pairs at 3.05 Å and none of the Mn2–Mn2 pairs at 3.09 Å", "energy_meV_per_magnetic_atom": 87}]}, "structure": {"cell": {"a": 4.372, "c": 12.288}, "sites": [["Mn", "2a", 0, 0, 0], ["Mn", "4e", 0, 0, 0.2478], ["Rh", "8g", 0, 0.5, 0.1258], ["Sb", "2b", 0, 0, 0.5]], "relaxed_in": "r²SCAN", "starting_structure": "a guess, made by putting other elements into another crystal's structure, and relaxing or resizing it with learned potentials"}, "ground_state": {"method": "r²SCAN", "program": "dft", "energy_above_hull_meV_per_atom": 0}, "notes_on_the_results": {"notes": ["By their coarse meshes of k-points, the list's energies can be several meV off.", "This is the lowest state found from 11 collinear starts. The list's distances and energies, per Mn, are from rougher runs with fewer k-points, on the structure relaxed from parallel spins. With the two compared states relaxed and with the full k-points, the best other state lies 58 meV per Mn higher. The list leaves out further states, from +94 up."]}}